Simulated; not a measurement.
{"formula": "GaAlP2", "space_group": "R3m", "property": "lattice thermal conductivity", "of": {"temperature_K": 600}, "method": {"name": "the phonons' Boltzmann equation with three-phonon, four-phonon and isotope scattering, and wave-like tunnelling between branches, on forces from r²SCAN", "program": "The DFT code, phono3py 4.13 and FourPhonon 1.3, with our own scripts for the force constants", "known_error": "In our test of r²SCAN near 300 K on 44 crystals that are bonded in three dimensions, it lay typically 13% above single crystals' measured values and 50% above polycrystals', and one in ten was off by a factor of 2."}, "notes": ["Ga and Al are ordered here on sites with like surroundings, over which a real sample may mix them at random. The conductivity is the ordered model's. Scattering by disorder is left out, so the disordered alloy's may be several times lower, above all where it mixes unlike masses.", "The conductivity is a mean over directions, for the perfect lattice as it is at 0 K, whether or not that survives to this temperature.", "The force constants were fitted to the forces in 150 randomly displaced supercells, with Born charges found by perturbation theory with r²SCAN.", "The strongest bonds set the cubic forces' share, which says little of a loosely held atom.", "The carriers' medians are weighted by the heat that each mode carries, and that of the free path needn't be the product of the other two. These medians follow whichever modes still carry the heat, so more scattering can raise them.", "Branches are counted from the lowest at each wavevector.", "The phonons' mesh has 3,249 wavevectors, and a listed mode's share of the heat is that of all its equivalent wavevectors together. The modes nearest Γ also stand for the longer waves that the mesh misses, so their shares, and those of the lowest frequencies, depend on the mesh.", "Tunnelling between branches is in the conductivity, and is left out of the shares of the heat and of the medians. Tunnelling isn't calculated again for any figure in grains, with one isotope or without four-phonon scattering.", "The grains' walls are taken to scatter every phonon.", "Wavevectors q are in the reciprocal axes of the conventional cell.", "The remaining notes are on the crystal's structure and ground state.", "The gap in r²SCAN is typically 20 to 30% too narrow, by our tests."], "values": {"conductivity_W_per_m_K": 24, "conductivity_by_axis_W_per_m_K": {"a": 26, "b": 26, "c": 20}, "isotopically_pure_conductivity_W_per_m_K": 24, "conductivity_in_100_nm_grains_W_per_m_K": 11, "lattice_thermal_diffusivity_mm2_per_s": 12, "isochoric_heat_capacity_MJ_per_m3_K": 1.94, "heat_carriers": {"median_free_path_nm": 150, "median_speed_km_per_s": 3.6, "median_lifetime_ps": 39, "percent_of_heat_capacity_that_carries_half_the_heat": 1.1}, "frequency_below_which_heat_is_carried_cm-1": {"50%": 70, "90%": 166}, "percent_of_heat_by_frequency_cm-1": {"0 to 20": 5, "20 to 40": 18, "40 to 60": 19, "60 to 80": 16, "80 to 100": 11, "100 to 120": 6, "120 to 140": 5, "140 to 160": 7, "160 to 180": 5, "180 to 200": 3, "over 200": 4}, "percent_of_heat_by_branch": {"1": 34, "2": 26, "3": 20, "4": 9, "5": 9, "6": 2, "7 to 12": 1}, "modes_that_carry_the_most_heat": [{"branch": 1, "at": "q = (1/19, 0, 0)", "equivalent_wavevectors": 6, "frequency_cm-1": 20, "speed_km_per_s": 3.9, "lifetime_ps": 500, "percent_of_heat": 5.0}, {"branch": 2, "at": "q = (1/19, 0, 0)", "equivalent_wavevectors": 6, "frequency_cm-1": 22, "speed_km_per_s": 4.1, "lifetime_ps": 340, "percent_of_heat": 3.9}, {"branch": 3, "at": "q = (1/19, 0, 0)", "equivalent_wavevectors": 6, "frequency_cm-1": 38, "speed_km_per_s": 7.2, "lifetime_ps": 94, "percent_of_heat": 3.2}, {"branch": 1, "at": "q = (0, 1/19, 1/3)", "equivalent_wavevectors": 6, "frequency_cm-1": 27, "speed_km_per_s": 3.3, "lifetime_ps": 340, "percent_of_heat": 2.5}, {"branch": 3, "at": "q = (1/19, 0, 1/3)", "equivalent_wavevectors": 6, "frequency_cm-1": 52, "speed_km_per_s": 6.5, "lifetime_ps": 73, "percent_of_heat": 2.0}, {"branch": 2, "at": "q = (0, 0, 1/3)", "equivalent_wavevectors": 2, "frequency_cm-1": 22, "speed_km_per_s": 3.6, "lifetime_ps": 460, "percent_of_heat": 1.7}, {"branch": 1, "at": "q = (0, 0, 1/3)", "equivalent_wavevectors": 2, "frequency_cm-1": 22, "speed_km_per_s": 3.6, "lifetime_ps": 460, "percent_of_heat": 1.7}, {"branch": 3, "at": "q = (0, 1/19, 1/3)", "equivalent_wavevectors": 6, "frequency_cm-1": 55, "speed_km_per_s": 6.6, "lifetime_ps": 52, "percent_of_heat": 1.5}], "heat_capacity_weighted_anharmonic_linewidth_percent_of_frequency": 1.1, "cubic_forces_at_classical_thermal_displacements_percent_of_harmonic": 22, "four_phonon_percent_of_heat_carrying_phonons_scattering": 12, "tunnelling_percent_of_conductivity": 1}, "structure": {"cell": {"a": 3.866, "c": 18.936}, "sites": [["Ga", "3a", 0, 0, 0], ["Al", "3a", 0, 0, 0.4997], ["P", "3a", 0, 0, 0.125], ["P", "3a", 0, 0, 0.6249]], "relaxed_in": "r²SCAN", "starting_structure": "a guess, made by putting other elements into another crystal's structure, and relaxing or resizing it with learned potentials"}, "ground_state": {"method": "r²SCAN", "program": "dft", "energy_above_hull_meV_per_atom": 3, "magnetic_order": "none"}, "notes_on_the_results": {"notes": ["The conductivity would be 15% higher without four-phonon scattering, and 2% lower in the relaxation-time approximation.", "Our own correction for the longest sound waves, which phono3py's mesh samples poorly, gives 11% of the conductivity.", "A separate calculation of its harmonic spectrum, by frozen waves, found no imaginary mode at its own wavevectors."]}, "run_times": {"this_property": ["Drawing of randomly displaced supercells: 1 s on 4 vCPUs (Intel Xeon).", "r²SCAN single point, 18 runs: from 6 s (28 atoms, 18 k-points) to 11 s (32 atoms, 24 k-points) on 16 vCPUs (AMD EPYC), summing to 2.5 min.", "r²SCAN single point, 136 runs: from 7 s (16 atoms, 3×3×3 k-mesh) to 24 s (32 atoms, 12 k-points) on 4 vCPUs, summing to 28 min.", "r²SCAN DFPT permittivity and Born charges with their ground state (4 atoms, 196 k-points, 196-point k-mesh for the density and further k-points of its own for the field's response): 19 s on 4 vCPUs (AMD EPYC).", "phono3py and FourPhonon, phonon Boltzmann transport with three-phonon scattering and randomly sampled four-phonon processes, after a fit of force constants to given forces (4 atoms, 3,249 three-phonon q-points): 2.8 min on 16 vCPUs (AMD EPYC).", "Together these used 3.3 vCPU-hours."]}}